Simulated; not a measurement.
{"reaction": "VOCl3 + CH3OH → VO(CH3O)Cl2 + HCl", "what": "Protolysis in the gas: the CH3O of CH3OH takes the place of Cl on V, and that leaves with its H.", "about": "One reaction of two uncharged molecules in the gas. The first is a precursor for atomic layer or chemical vapour deposition, a fragment of one or the product of its earlier exchanges, and the other a co-reactant, etchant, by-product or radical that it may meet. Such reactions run where doses overlap, and are only analogues of those on a surface. The reaction was listed by rule, so the same pair may react faster in another way, and its molecules may never have been made. Each is taken as a monomer, though some, such as BH3 and many of Al's, dimerise. Formulas show which atoms are joined, and no multiple bonds.", "method": {"program": "PySCF 2.15.1, in Gaussian basis sets with density fitting. Elements beyond Kr have scalar-relativistic core potentials, and lighter ones no relativity.", "search": "The learned potential OrbMol-v2 searched each molecule's shapes, conformers and spins. It sought the path from random guesses with the bonds half made, and by drawing the free molecules together, and followed each saddle down on both sides. Isomers of one complex are taken to interconvert freely.", "structures": "The lowest few forms of each molecule and the lowest path's saddles were relaxed in ωB97X-D3(BJ), in def2-TZVP with def2-SVP on C and H. So were that path's intermediates, and the reactants' complex and the deepest one where the potential binds them by over 34 kJ/mol, in one whole spin. That functional also gave the harmonic vibrations (by finite differences), the dipoles, the Mayer bond orders and the Hirshfeld charges, whose free atoms are spherical, spin-restricted Hartree–Fock ones.", "energies": "Single points on those structures in def2-TZVPD, with no counterpoise correction. ωB97M-V is the main method, and each molecule has the spin that is lowest in it. Open shells are unrestricted, and so is a singlet saddle, pair's complex or molecule with a partly filled d shell, where ωB97X-D3(BJ) finds that lower. Those states were tested for stability only in that functional, from which the others start. The d⁰ molecules of Cr, Ru and Os were tested too, unless a doubt says otherwise, but are taken as open shells only where all four functionals prefer that by 8 kJ/mol or more, since exact exchange favours it. Other singlet molecules are restricted and untested. r²SCAN has no exact exchange, and usually puts barriers too low. Spin–orbit coupling is left out, but for the levels of free O, OH and halogen atoms, which are from separate first-order PBE0 runs in our DFT code.", "CCSD(T)": "On restricted Hartree–Fock orbitals with a frozen core, in def2-TZVPP, plus MP2's change on going to def2-QZVPP. It isn't extrapolated to a complete basis. Transition metals' outer s and p shells, and the d shells of Ga to Br and In to I, are correlated in these valence bases with no counterpoise correction, which overbinds their saddles and complexes (by up to 26 kJ/mol, or 39%, in a few tests in MP2).", "thermal_terms": "Ideal gases at 1 bar, of rigid rotors with unscaled harmonic vibrations, each in one conformer. The entropy of modes under about 100 cm⁻¹ is damped by Grimme's formula. All the methods share these terms.", "rates": "Transition-state theory from the free reactants over each saddle, with Eckart's tunnelling. That is in series with their meeting, as hard spheres 5 Å across, and with the products' parting, by detailed balance with such a meeting (or for a single product, with its falling apart at kT/h). They're forward rates, in the limit of high pressure, with any complex in a steady state. An error of 10 kJ/mol changes one eightfold at 300 °C. The shared entropies' error can be tenfold too, and isn't in the spread."}, "known_errors": ["Against measurements on small molecules, ωB97M-V missed three of our five marks. Its reaction enthalpies are off by 7 kJ/mol on average (8%) in 27 cases with no transition metal, which passed, and by 20 (24%) in 14 with one, which missed. Its 16 rates of abstraction are off threefold on average, which passed. Its 12 other rates are off twentyfold, and their changes between like cases by 106%, which missed. The worst are its only two of transition metals: Ti(NMe2)4 with NH3 is ten million times too slow, for no known reason, and Fe(CO)4 with H2, which changes spin, 20,000 times too fast. Its 20 activation energies are off by 7 kJ/mol (42%), which missed. In that order CCSD(T), which lacks that Ti case, is off by 6%, 16%, elevenfold, eightfold and 21%. Four more cases have no calculated rate. Nearly all the rates are of silanes and germanes, and none is of Mo, W, Ru, Rh or Ir, nor of an exchange between centres, a silylation, an addition to an oxo or a transfer of O.", "In 47 random cases with a rate, most of them small, a separate search from other random starts gave one over ten times higher in 1 (2%), by 300,000 times, and over ten times lower in 2.", "DFT refines only the potential's lowest saddle for a stage, unless that fails. "], "molecules": {"VOCl3": {"spin": "singlet", "reacting_bonds": ["V–Cl 2.12 Å, order 1.12"], "charges_e": ["V +0.45"], "dipole_D": 0.34, "symmetry_number": 3}, "CH3OH": {"spin": "singlet", "reacting_bonds": ["H–O 0.96 Å, order 0.98"], "dipole_D": 1.78, "symmetry_number": 1}, "VO(CH3O)Cl2": {"spin": "singlet", "reacting_bonds": ["V–O 1.71 Å, order 1.15"], "charges_e": ["V +0.51"], "dipole_D": 3.56, "symmetry_number": 1}, "HCl": {"spin": "singlet", "reacting_bonds": ["H–Cl 1.28 Å, order 0.99"], "dipole_D": 1.26, "symmetry_number": 1}}, "reaction_enthalpy_at_298_K_kJ_mol": {"ωB97M-V": -25.1, "PW6B95-D3(BJ)": -20.1, "PBE0-D3(BJ)": -20.3, "r²SCAN-D4": -25.5, "CCSD(T)": -26.5, "range": "6.4 kJ/mol, 27% of their mean size", "signs": "agree"}, "of_which_zero_point_kJ_mol": -9.5, "reaction_entropy_at_298_K_J_mol_K": -11.4, "ωB97M-V_reaction_free_energy_at_1_bar_kJ_mol": {"100 °C": -20.6, "200 °C": -19.1, "300 °C": -17.6, "400 °C": -16.3}, "paths": [{"whole_spin": "singlet", "tries": 192, "path": "The lowest found. A lower one may exist.", "stages": [{"saddle_between": "the reactants' complex and the products' complex, by descents in DFT", "imaginary_mode_cm-1": "747i", "enthalpy_over_the_free_reactants_at_298_K_kJ_mol": {"ωB97M-V": 35.3, "PW6B95-D3(BJ)": 37.4, "PBE0-D3(BJ)": 29.5, "r²SCAN-D4": 19.1, "CCSD(T)": 34.9, "range": "18.3 kJ/mol, 59% of their mean size", "signs": "agree"}, "of_which_zero_point_kJ_mol": -9.5, "entropy_at_298_K_J_mol_K": -158.3, "parting": ["V–Cl 2.67 Å, order 0.49", "H–O 1.34 Å, order 0.26"], "forming": ["V–O 1.87 Å, order 0.77", "H–Cl 1.43 Å, order 0.66"], "charge_on_the_first_reactants_atoms_e": -0.09, "structure_Å": "V 0.00 0.00 0.00; Cl -0.94 1.89 -0.43; Cl -0.49 -1.11 -1.78; Cl -0.11 0.82 2.54; O 1.52 0.16 -0.09; C 0.28 -2.67 1.14; H 0.07 -3.17 0.18; H -0.09 -3.27 1.97; H 1.37 -2.52 1.24; O -0.40 -1.41 1.16; H -0.29 -0.56 2.19"}]}], "rates": {"°C": [100, 200, 300, 400], "log10_rate_constant_cm3_per_molecule_and_s": {"ωB97M-V": [-19.5, -18.4, -17.6, -17.0], "PW6B95-D3(BJ)": [-19.8, -18.6, -17.8, -17.2], "PBE0-D3(BJ)": [-18.7, -17.7, -17.1, -16.6], "r²SCAN-D4": [-17.3, -16.6, -16.1, -15.8], "CCSD(T)": [-19.5, -18.3, -17.6, -17.0], "range": [2.5, 2.0, 1.7, 1.4]}, "ωB97M-V_log10_chance_per_collision": [-10.1, -9.1, -8.3, -7.8], "ωB97M-V_limited_at_300_°C_by": "a saddle", "ωB97M-V_tunnelling_factor_at_the_highest_saddle": [1.5, 1.3, 1.2, 1.1]}, "run_times": ["search over shapes, conformers and spins, with the learned potential OrbMol-v2, 4 runs (2 to 9 atoms): 10 to 18 s each on 4 vCPUs (AMD EPYC, Intel Xeon).", "ωB97X-D3(BJ) relaxations and vibrations, and single points in four functionals, in PySCF, 2 runs (5 to 9 atoms): 162 to 500 s each on 8 vCPUs (AMD EPYC, Intel Xeon).", "ωB97X-D3(BJ) relaxations and vibrations, and single points in four functionals, in PySCF, 2 runs (2 to 6 atoms): 8 to 31 s each on 4 vCPUs (AMD EPYC).", "search for a reaction's path, with the learned potential OrbMol-v2, 2 runs (11 atoms): 233 to 454 s each on 16 vCPUs (AMD EPYC).", "ωB97X-D3(BJ) saddle search and vibrations, and single points in four functionals, in PySCF (11 atoms): 2,377 s on 8 vCPUs (Intel Xeon).", "CCSD(T) in a triple-zeta basis, and MP2 in that and a quadruple-zeta one, in PySCF, 2 runs (9 to 11 atoms): 1,832 to 1,984 s each on 16 vCPUs (AMD EPYC, Intel Xeon).", "CCSD(T) in a triple-zeta basis, and MP2 in that and a quadruple-zeta one, in PySCF (5 atoms): 396 s on 8 vCPUs (AMD EPYC).", "CCSD(T) in a triple-zeta basis, and MP2 in that and a quadruple-zeta one, in PySCF, 2 runs (2 to 6 atoms): 4 to 21 s each on 4 vCPUs (AMD EPYC)."]}